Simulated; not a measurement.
{"material": "P6₃/mmc Mg(10-11) on P2/c MgWO₄(110)", "family": "metals on semiconductors and insulators", "design": {"substrate": "MgWO4", "film": "Mg", "fit": 1}, "method": "One abrupt interface between two stoichiometric slabs in vacuum, at 0 K, with the film strained to the substrate. Indices are on the axes of each space group's standard setting. Each crystal was relaxed beforehand in r²SCAN+rVV10 in VASP. The learned potential PET-MAD ranked its faces and endings, and with D3 chose the arrangement, and but for magnetic metals and some other magnets set the film's thinning and inner displacements and each slab's far face, which DFT holds as they are. r²SCAN+rVV10 in our DFT code (PAW, 480 eV, dipole correction) relaxed up to 6 Å on each side of the interface, and the same atoms of each slab alone, for up to three pairs of endings. The values are those of the pair with the highest work of separation less the cost of its two cuts, which is the potential's less what the bare slabs gain in DFT. Band edges are those of the unstrained bulk crystals in HSE06, plus any spin–orbit shift from r²SCAN in VASP, lined up by the atoms' potentials in each slab's middle, and followed to the interface along any field there.", "check_against_measurements": {"summary": "The barriers were compared with published measurements on 249 pairs, whatever face was measured and with a pair's two barriers related by its measured gap, and were 0.45 eV off for electrons and 0.53 for holes (root mean square), with the largest misses on wide gaps. Their differences between two substrates under one metal beat predicting none, though for electrons only narrowly without the gaps of over 5 eV, but those between two metals on one substrate didn't: they were 0.44 eV off against 0.38, though 70% of those measured at 0.2 eV or more had the right sign. The works were compared with those of 62 pairs, mostly from liquid drops on ceramics or glass and then raised by 28% (the median by which the solid metals' calculated surface energies exceed their liquids' measured surface tensions), and were 0.76 J/m² too high on average, most of all on nitrides, SiC and diamond, and their differences were worse than predicting none (1.04 against 0.54 J/m²). The dipole is unchecked. Where two metals' barriers were calculated to differ by 0.65 eV or more, the measured difference was typically a third of that, so a ranking of metals is the calculation's, and may not hold in real contacts. The 25 electron barriers that were calculated at 0.6 eV or less, with 1.5 eV or more for holes, were 0.5 eV too low on average. About a fifth of the library was added after this comparison: most of its magnets, ordered alloys and semimetals, every crystal of over 24 atoms, and those with Pr, Nd or a noble gas. Eleven electron barriers with those metals, seven of them Cr's, were then 0.77 eV off, or 0.43 without Cr on BN, which was 2.2 eV too low. Three more were stopped unfinished.", "properties": {"electron barrier": {"bar": "missed, with an error in a change of substrate of 0.63 eV, against a bar of 0.40 and 1.31 for predicting no change", "least_change_taken_as_resolved": "0.65 eV"}, "hole barrier": {"bar": "missed, with an error in a change of substrate of 0.80 eV, against a bar of 0.40 and 1.71 for predicting no change", "least_change_taken_as_resolved": "0.8 eV"}}, "failed": {"a barrier's change between two metals on one substrate": "an error of 0.44 eV, against a bar of 0.40 and 0.38 for predicting no change", "work of separation": "an error in a change of 1.04 J/m², against a bar of 0.45 and 0.54 for predicting no change"}}, "known_limit": "Against measurements of liquid metals on crystals with a gap, this method's works of separation did worse than predicting no change. They are those of ideal, clean faces, and can be many times the measured ones, above all on diamond, SiC and nitrides.", "warnings": ["Nothing tests how far the two crystals would react in time, or whether this interface could be grown. Other faces, endings or oxygen contents can give very different values."], "caution": "Some of these results are doubtful; see the notes after them.", "substrate": {"formula": "MgWO4", "space_group": "P2/c", "lattice_lengths_A": [4.658, 5.651, 4.908], "face": "(110)", "cells_in_the_ending": 1, "outer_planes_before_relaxing": "O, O at 1.1 Å, MgWO₂ at 1.8 Å, MgWO₂ at 2.8 Å (the cut goes through a plane of O₂, and leaves it partly filled, with O)", "on_the_relaxed_bare_face": "each element's outermost atom lies at a depth of 0.0 Å for O, 1.5 Å for W and 2.1 Å for Mg", "hse06_gap_eV": 4.81, "r2scan_rvv10_gap_without_spin_orbit_coupling_eV": 3.78, "spin_orbit_coupling_included": true, "bare_ionisation_energy_eV": 9.53, "bare_electron_affinity_eV": 4.72}, "film": {"formula": "Mg", "space_group": "P6_3/mmc", "lattice_lengths_A": [3.142, 3.142, 5.236], "face": "(10-11)", "cells_in_the_ending": 1, "outer_planes_before_relaxing": "Mg, Mg at 0.4 Å, Mg at 2.4 Å, Mg at 2.8 Å", "note": "The lattice lengths are the unstrained crystal's, and the bare levels the strained film's.", "bare_work_function_eV": 3.86}, "fit": "4 cells of Mg(10-11) on 2 of MgWO₄(110), with [1-10-1] along [1-10], in 71.9 Å² and 184 atoms; the film is strained by +0.4% and −3.4% in the plane and +1.3% along its normal", "values": {"electron_barrier_eV": 0.29, "hole_barrier_eV": 4.52, "work_of_separation_J_per_m2": 1.66, "shortest_distance_across_A": 1.93, "interface_dipole_eV": -1.15}, "standard_errors": {"electron_barrier_eV": 0.2, "hole_barrier_eV": 0.2, "interface_dipole_eV": 0.2}, "definitions": {"electron_barrier_eV": "The substrate's conduction edge less the Fermi level.", "hole_barrier_eV": "The Fermi level less the substrate's valence edge.", "work_of_separation_J_per_m2": "The energy to part the interface into two relaxed slabs, with the film still strained.", "shortest_distance_across_A": "The shortest distance between an atom of the substrate and one of the film.", "interface_dipole_eV": "How far joining raises the film's levels against the substrate's, from where a common vacuum level puts them.", "standard_errors": "Rough allowances for tied endings, a field in a slab, charge in r²SCAN's bands or a semimetal's gap on the k-mesh. They aren't statistical, and leave out the method's own error."}, "search": ["the learned potential PET-MAD, with D3's dispersion, relaxed 32 placings of 2 pairs of endings, and has a work of separation of 1.92 J/m² for this one", "MgWO₄ ends, before relaxing and in one cell of its face, in O, O at 1.1 Å, MgWO₂ at 1.8 Å, MgWO₂ at 2.8 Å (the cut goes through a plane of O₂, and leaves it partly filled, with O)", "Mg ends, before relaxing and in one cell of its face, in Mg, Mg at 0.4 Å, Mg at 2.4 Å, Mg at 2.8 Å"], "other_endings": ["in the same DFT with MgWO₄ ending in MgWO₂, O₂ at 0.8 Å, O₂ at 2.0 Å, MgWO₂ at 2.7 Å, which ranks 0.63 J/m² behind: electron barrier 0.30 eV, hole barrier 4.52 eV, dipole −0.01 eV and work of separation 0.94 J/m², with a bare ionisation energy of 8.39 eV for MgWO₄ and Mg–O nearest across (its joined cell's furthest atom, of Mg, moved 1.06 Å; less sure, for charge in r²SCAN's own bands and the start of a reaction or of mixing)"], "bonding": "shortest distance across 1.93 Å (Mg–O, the film's atom first); contacts within 1.17 times their covalent radii and 0.7 Å of both atoms' shortest: Mg–O 29.2 per nm² at 1.93–2.40 Å", "structure": {"cell_A": [[-0.036, 7.323, 0.0], [-9.815, 0.0, 0.0], [0.0, 0.0, 46.08]], "symbols": "O O W Mg O O O O Mg W O O O O W Mg O O O O Mg W O O O O W Mg O O O O Mg W O O O O W Mg O O O O Mg W O O O O W Mg O O O O Mg W O O O O W Mg O O O O Mg W O O O O W Mg O O O O Mg W O O O O W Mg O O O O Mg W O O O O W Mg O O O O Mg W O O O O W Mg O O O O Mg W O O O O W Mg O O O O Mg W O O O O W Mg O O O O Mg W O O Mg Mg Mg Mg Mg Mg Mg Mg Mg Mg Mg Mg Mg Mg Mg Mg Mg Mg Mg Mg Mg Mg Mg Mg Mg Mg Mg Mg Mg Mg Mg Mg Mg Mg Mg Mg Mg Mg Mg Mg", "substrate_atoms": 144, "positions_from_the_learned_potential_A": [[-4.21, 4.56, 6.55], [-2.02, 3.34, 7.79], [-3.53, 4.32, 8.08], [-3.43, 0.68, 8.65], [-2.84, 6.04, 8.44], [-4.38, 2.42, 8.49], [-0.2, 4.63, 9.27], [-1.64, 1.08, 9.3], [-1.22, 6.3, 9.68], [-1.06, 2.81, 9.58], [-2.58, 3.69, 10.19], [-4.36, 7.3, 10.3], [-0.35, 2.62, 11.23], [-2.09, 6.27, 11.45], [-3.64, 7.26, 11.95], [-3.59, 3.54, 11.93], [-2.84, 1.54, 12.14], [-4.54, 5.35, 12.2], [-0.24, 0.25, 12.99], [-1.91, 4.04, 13.03], [-1.16, 2.05, 13.21], [-1.17, 5.66, 13.25], [-2.73, 6.64, 13.76], [-4.36, 2.99, 13.9], [-0.44, 5.57, 14.88], [-2.08, 1.92, 15.02], [-3.63, 2.89, 15.53], [-3.65, 6.5, 15.58], [-2.89, 4.51, 15.75], [-4.53, 0.99, 15.79], [-0.27, 3.21, 16.59], [-1.95, 7.0, 16.62], [-1.19, 5.02, 16.8], [-1.17, 1.3, 16.85], [-2.73, 2.28, 17.36], [-4.4, 5.95, 17.49], [-0.44, 1.21, 18.48], [-2.11, 4.88, 18.62], [-3.66, 5.86, 19.13], [-3.65, 2.14, 19.17], [-2.89, 0.15, 19.35], [-4.56, 3.95, 19.39], [-0.31, 6.17, 20.18], [-1.95, 2.64, 20.22], [-1.19, 0.66, 20.39], [-1.21, 4.26, 20.44], [-2.76, 5.24, 20.95], [-4.4, 1.59, 21.09], [-0.47, 4.17, 22.07], [-2.11, 0.52, 22.21], [-3.66, 1.5, 22.72], [-3.68, 5.1, 22.77], [-2.93, 3.12, 22.94], [-4.6, 6.91, 22.98], [-0.3, 1.82, 23.78], [-2.02, 5.6, 23.84], [-1.25, 3.64, 23.97], [-1.26, 7.21, 23.95], [-2.75, 0.87, 24.53], [-4.53, 4.52, 24.86], [-0.49, 7.11, 25.59], [-2.16, 3.53, 25.87], [-3.97, 4.22, 26.54], [-3.58, 0.59, 26.27], [-3.25, 6.09, 27.0], [-4.43, 2.24, 26.7], [-0.48, 4.94, 27.85], [-1.9, 1.11, 27.58], [-1.39, 6.55, 27.2], [-1.18, 2.99, 27.4], [-2.89, 3.81, 28.36], [-0.67, 2.7, 29.33], [-9.12, 4.56, 6.55], [-6.93, 3.34, 7.79], [-8.44, 4.32, 8.08], [-8.34, 0.68, 8.65], [-7.75, 6.04, 8.44], [-9.29, 2.42, 8.49], [-5.1, 4.63, 9.27], [-6.55, 1.08, 9.3], [-6.13, 6.3, 9.68], [-5.97, 2.81, 9.58], [-7.48, 3.69, 10.19], [-9.26, 7.3, 10.3], [-5.25, 2.62, 11.23], [-7.0, 6.27, 11.45], [-8.54, 7.26, 11.95], [-8.49, 3.54, 11.93], [-7.75, 1.54, 12.14], [-9.45, 5.35, 12.2], [-5.14, 0.25, 12.99], [-6.82, 4.04, 13.03], [-6.06, 2.05, 13.21], [-6.08, 5.66, 13.25], [-7.63, 6.64, 13.76], [-9.27, 2.99, 13.9], [-5.35, 5.57, 14.88], [-6.98, 1.92, 15.02], [-8.54, 2.89, 15.53], [-8.55, 6.5, 15.58], [-7.8, 4.51, 15.75], [-9.44, 0.99, 15.79], [-5.18, 3.21, 16.59], [-6.85, 7.0, 16.62], [-6.1, 5.02, 16.8], [-6.08, 1.3, 16.85], [-7.63, 2.28, 17.36], [-9.31, 5.95, 17.49], [-5.35, 1.21, 18.48], [-7.02, 4.88, 18.62], [-8.57, 5.86, 19.13], [-8.55, 2.14, 19.17], [-7.8, 0.15, 19.35], [-9.47, 3.95, 19.39], [-5.22, 6.17, 20.18], [-6.85, 2.64, 20.22], [-6.1, 0.66, 20.39], [-6.12, 4.26, 20.44], [-7.67, 5.24, 20.95], [-9.31, 1.59, 21.09], [-5.38, 4.17, 22.07], [-7.02, 0.52, 22.21], [-8.57, 1.5, 22.72], [-8.59, 5.1, 22.77], [-7.83, 3.12, 22.94], [-9.51, 6.91, 22.98], [-5.21, 1.82, 23.77], [-6.93, 5.61, 23.85], [-6.16, 3.64, 23.98], [-6.16, 7.22, 23.96], [-7.65, 0.89, 24.52], [-9.42, 4.48, 24.88], [-5.42, 7.14, 25.62], [-7.07, 3.51, 25.88], [-8.87, 4.2, 26.57], [-8.52, 0.56, 26.21], [-8.17, 6.08, 27.01], [-9.25, 2.18, 26.92], [-5.39, 4.97, 27.85], [-6.9, 1.16, 27.7], [-6.32, 6.6, 27.24], [-6.04, 3.05, 27.41], [-7.77, 3.86, 28.41], [-5.52, 2.71, 29.32], [-7.07, 5.63, 39.53], [-4.99, 0.7, 39.22], [-7.41, 0.23, 37.11], [-7.89, 4.47, 36.73], [-5.36, 0.32, 34.66], [-8.32, 6.41, 34.28], [-5.82, 2.31, 32.28], [-6.17, 6.4, 31.92], [-8.73, 6.01, 29.04], [-6.09, 0.83, 29.61], [-9.5, 0.13, 39.53], [-7.45, 2.53, 39.22], [-0.05, 2.06, 37.11], [-0.54, 6.3, 36.73], [-7.82, 2.15, 34.66], [-0.93, 0.92, 34.28], [-8.31, 4.14, 32.16], [-8.53, 0.89, 31.74], [-1.29, 0.75, 29.61], [-8.58, 2.13, 28.92], [-2.14, 1.96, 39.53], [-0.1, 4.36, 39.22], [-2.52, 3.89, 37.11], [-2.96, 0.81, 36.73], [-0.47, 3.98, 34.66], [-3.39, 2.75, 34.28], [-0.87, 6.01, 32.15], [-1.24, 2.74, 31.92], [-3.64, 2.57, 29.69], [-1.42, 4.57, 29.66], [-4.61, 3.79, 39.53], [-2.56, 6.19, 39.22], [-4.98, 5.72, 37.11], [-5.43, 2.64, 36.73], [-2.93, 5.81, 34.66], [-5.85, 4.58, 34.28], [-3.36, 0.46, 31.93], [-3.67, 4.67, 31.92], [-6.35, 4.42, 29.82], [-3.9, 6.06, 28.99]], "relaxed_positions_A": [[-4.21, 4.56, 6.55], [-2.02, 3.34, 7.79], [-3.53, 4.32, 8.08], [-3.43, 0.68, 8.65], [-2.84, 6.04, 8.44], [-4.38, 2.42, 8.49], [-0.2, 4.63, 9.27], [-1.64, 1.08, 9.3], [-1.22, 6.3, 9.68], [-1.06, 2.81, 9.58], [-2.58, 3.69, 10.19], [-4.36, 7.3, 10.3], [-0.35, 2.62, 11.23], [-2.09, 6.27, 11.45], [-3.64, 7.26, 11.95], [-3.59, 3.54, 11.93], [-2.84, 1.54, 12.14], [-4.54, 5.35, 12.2], [-0.24, 0.25, 12.99], [-1.91, 4.04, 13.03], [-1.16, 2.05, 13.21], [-1.17, 5.66, 13.25], [-2.73, 6.64, 13.76], [-4.36, 2.99, 13.9], [-0.44, 5.57, 14.88], [-2.08, 1.92, 15.02], [-3.63, 2.89, 15.53], [-3.65, 6.5, 15.58], [-2.89, 4.51, 15.75], [-4.53, 0.99, 15.79], [-0.27, 3.21, 16.59], [-1.95, 7.0, 16.62], [-1.19, 5.02, 16.8], [-1.17, 1.3, 16.85], [-2.73, 2.28, 17.36], [-4.4, 5.95, 17.49], [-0.44, 1.21, 18.48], [-2.11, 4.88, 18.62], [-3.66, 5.86, 19.13], [-3.65, 2.14, 19.17], [-2.89, 0.15, 19.35], [-4.56, 3.95, 19.39], [-0.31, 6.17, 20.18], [-1.95, 2.64, 20.22], [-1.19, 0.66, 20.39], [-1.21, 4.26, 20.44], [-2.76, 5.24, 20.95], [-4.4, 1.59, 21.09], [-0.47, 4.17, 22.07], [-2.11, 0.52, 22.21], [-3.66, 1.5, 22.72], [-3.68, 5.1, 22.77], [-2.93, 3.12, 22.94], [-4.6, 6.91, 22.98], [-0.29, 1.81, 23.78], [-2.01, 5.59, 23.81], [-1.25, 3.63, 24.05], [-1.26, 7.21, 23.97], [-2.75, 0.87, 24.53], [-4.51, 4.52, 24.87], [-0.51, 7.1, 25.6], [-2.17, 3.53, 25.89], [-3.98, 4.2, 26.6], [-3.55, 0.59, 26.31], [-3.25, 6.09, 27.03], [-4.49, 2.21, 26.59], [-0.48, 4.96, 27.91], [-1.89, 1.13, 27.6], [-1.39, 6.56, 27.24], [-1.16, 3.0, 27.43], [-2.87, 3.81, 28.41], [-0.61, 2.71, 29.32], [-9.12, 4.56, 6.55], [-6.93, 3.34, 7.79], [-8.44, 4.32, 8.08], [-8.34, 0.68, 8.65], [-7.75, 6.04, 8.44], [-9.29, 2.42, 8.49], [-5.1, 4.63, 9.27], [-6.55, 1.08, 9.3], [-6.13, 6.3, 9.68], [-5.97, 2.81, 9.58], [-7.48, 3.69, 10.19], [-9.26, 7.3, 10.3], [-5.25, 2.62, 11.23], [-7.0, 6.27, 11.45], [-8.54, 7.26, 11.95], [-8.49, 3.54, 11.93], [-7.75, 1.54, 12.14], [-9.45, 5.35, 12.2], [-5.14, 0.25, 12.99], [-6.82, 4.04, 13.03], [-6.06, 2.05, 13.21], [-6.08, 5.66, 13.25], [-7.63, 6.64, 13.76], [-9.27, 2.99, 13.9], [-5.35, 5.57, 14.88], [-6.98, 1.92, 15.02], [-8.54, 2.89, 15.53], [-8.55, 6.5, 15.58], [-7.8, 4.51, 15.75], [-9.44, 0.99, 15.79], [-5.18, 3.21, 16.59], [-6.85, 7.0, 16.62], [-6.1, 5.02, 16.8], [-6.08, 1.3, 16.85], [-7.63, 2.28, 17.36], [-9.31, 5.95, 17.49], [-5.35, 1.21, 18.48], [-7.02, 4.88, 18.62], [-8.57, 5.86, 19.13], [-8.55, 2.14, 19.17], [-7.8, 0.15, 19.35], [-9.47, 3.95, 19.39], [-5.22, 6.17, 20.18], [-6.85, 2.64, 20.22], [-6.1, 0.66, 20.39], [-6.12, 4.26, 20.44], [-7.67, 5.24, 20.95], [-9.31, 1.59, 21.09], [-5.38, 4.17, 22.07], [-7.02, 0.52, 22.21], [-8.57, 1.5, 22.72], [-8.59, 5.1, 22.77], [-7.83, 3.12, 22.94], [-9.51, 6.91, 22.98], [-5.21, 1.81, 23.76], [-6.92, 5.61, 23.83], [-6.16, 3.64, 24.07], [-6.15, 7.21, 23.98], [-7.65, 0.88, 24.52], [-9.42, 4.48, 24.89], [-5.44, 7.13, 25.64], [-7.09, 3.53, 25.9], [-8.88, 4.18, 26.61], [-8.51, 0.53, 26.22], [-8.18, 6.07, 27.03], [-9.28, 2.16, 26.86], [-5.4, 4.99, 27.9], [-6.89, 1.14, 27.75], [-6.33, 6.59, 27.27], [-5.99, 3.06, 27.42], [-7.77, 3.84, 28.43], [-5.51, 2.74, 29.33], [-7.16, 5.6, 39.65], [-5.08, 0.68, 39.34], [-7.5, 0.21, 37.23], [-7.98, 4.45, 36.85], [-5.45, 0.3, 34.78], [-8.41, 6.39, 34.4], [-5.89, 2.28, 32.43], [-6.28, 6.42, 32.02], [-8.73, 5.96, 29.07], [-6.08, 0.85, 29.68], [-9.59, 0.11, 39.65], [-7.55, 2.51, 39.34], [-0.15, 2.04, 37.23], [-0.63, 6.28, 36.85], [-7.91, 2.13, 34.78], [-1.02, 0.9, 34.4], [-8.4, 4.14, 32.22], [-8.63, 0.87, 31.8], [-1.32, 0.8, 29.68], [-8.55, 2.07, 28.87], [-2.24, 1.94, 39.65], [-0.19, 4.34, 39.34], [-2.61, 3.87, 37.23], [-3.06, 0.79, 36.85], [-0.56, 3.96, 34.78], [-3.48, 2.73, 34.4], [-0.95, 6.02, 32.26], [-1.37, 2.74, 32.11], [-3.64, 2.62, 29.8], [-1.37, 4.54, 29.77], [-4.7, 3.77, 39.65], [-2.66, 6.17, 39.34], [-5.07, 5.7, 37.23], [-5.52, 2.62, 36.85], [-3.02, 5.79, 34.78], [-5.95, 4.56, 34.4], [-3.45, 0.44, 32.0], [-3.77, 4.71, 32.04], [-6.37, 4.42, 29.89], [-3.88, 5.97, 29.03]], "largest_force_eV_per_A": 0.066}, "notes_on_the_results": {"warnings": ["MgWO₄'s bare levels, and so the dipole, are those of its partly filled plane, and may be far from a real surface's. So may the line-up, where the crystals hardly bond.", "The Fermi level has reached r²SCAN's own conduction band, whose carriers hold it back, so the barriers are less sure. The edges are read just behind the relaxed atoms.", "The joined cell has rearranged, moving an atom of Mg in Mg by 1.2 Å, and another search could end elsewhere."]}, "run_times": ["structure search with the learned potential PET-MAD and D3 (184 atoms): 760 s on 16 vCPUs (AMD EPYC).", "r²SCAN+rVV10 potentials and edges of a bulk crystal in our DFT code (12 atoms): 5 s on 16 vCPUs (AMD EPYC).", "HSE06 band edges of a bulk crystal in our DFT code (12 atoms): 13 s on 16 vCPUs (AMD EPYC).", "r²SCAN+rVV10 relaxation of a slab in our DFT code, 5 runs (40 to 184 atoms): 26 to 712 s each on 16 vCPUs (Intel Xeon).", "r²SCAN+rVV10 single point of a slab in our DFT code, 5 runs (40 to 184 atoms): 32 to 1,230 s each on 16 vCPUs (Intel Xeon)."]}